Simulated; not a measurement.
{"formula": "(H3O)Ga(H5O2)F5·2H2O", "space_group": "Pc", "property": "Bader charges", "method": {"name": "r²SCAN+rVV10, with Bader's analysis of the density", "program": "our DFT code", "known_error": "In our tests on over 100 crystals, our DFT code's and VASP's mean charges of an element differed by 0.01 e in the median, and by about 0.3 e at most, in perchlorates, where our DFT code's match a calculation with all the electrons."}, "notes": ["A Bader charge is not an oxidation state: in a salt it's usually smaller, and in an alloy it also counts how the atoms share the space.", "Our own script averages the atoms' charges, and gives any maximum of the density on a bond between two like atoms of a non-metal or metalloid to those atoms.", "The remaining notes are on the crystal's structure and ground state.", "The gap in r²SCAN+rVV10 is typically 20 to 30% too narrow, by our tests."], "structure": {"cell": {"a": 7.812, "b": 3.818, "c": 13.468, "beta": 108.34}, "sites": [["Ga", "2a", -0.0009, 0.0123, -0.0009], ["O", "2a", 0.1474, 0.3904, 0.7833], ["O", "2a", 0.4631, 0.3197, 0.167], ["O", "2a", 0.4977, 0.3601, 0.504], ["O", "2a", 0.5264, 0.314, 0.8242], ["O", "2a", 0.8444, 0.3942, 0.2145], ["H", "2a", 0.1669, 0.2294, 0.7304], ["H", "2a", 0.166, 0.2516, 0.8482], ["H", "2a", 0.3406, 0.2122, 0.1508], ["H", "2a", 0.3926, 0.204, 0.4806], ["H", "2a", 0.4759, 0.451, 0.1043], ["H", "2a", 0.4921, 0.4812, 0.2369], ["H", "2a", 0.5146, 0.4329, 0.8864], ["H", "2a", 0.6059, 0.2122, 0.5228], ["H", "2a", 0.6481, 0.2122, 0.8435], ["H", "2a", 0.8295, 0.2518, 0.1507], ["H", "2a", 0.8305, 0.2322, 0.269], ["H", "2a", 0.9958, 0.5051, 0.2488], ["F", "2a", 0.0015, 0.4849, 0.5007], ["F", "2a", 0.163, 0.0213, 0.1359], ["F", "2a", 0.1989, 0.0236, 0.9494], ["F", "2a", 0.8024, 0.018, 0.0507], ["F", "2a", 0.8407, 0.02, 0.8626]], "relaxed_in": "r²SCAN+rVV10", "starting_structure": "a guess, made by putting other elements into another crystal's structure, and relaxing or resizing it with learned potentials"}, "values": {"mean_charges_e": {"Ga": 2.22, "O": -1.26, "H": 0.66, "F": -0.78}, "mean_basin_volumes_Å3": {"Ga": 6.4, "O": 18.2, "H": 1.5, "F": 14.9}}, "ground_state": {"method": "r²SCAN+rVV10", "program": "our DFT code", "energy_above_hull_meV_per_atom": 2, "magnetic_order": "none"}, "run_times": {"this_property": ["Our DFT code, r²SCAN+rVV10 single point with Bader charges (46 atoms, 120 k-points): 39 s on 16 vCPUs (Intel Xeon)."]}}